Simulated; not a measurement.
{"film": "amorphous InGaZnO₄", "defect": "two H in an oxygen vacancy", "series": "Pairs of H in oxygen vacancies in amorphous InGaZnO₄, from site to site", "method": "Plane-wave PAW DFT in our DFT code, at the one k-point (¼, ¼, ¼) and at the film's own fixed lattice. r²SCAN found the structures, with the middle of a smooth cutoff at 330 eV in the searches and then at 540 eV. HSE06, DD-PBE0 and HISS are single points at those structures, at 510 eV. DD-PBE0 has 1/ε∞ = 0.276 of exact exchange, by the film's calculated ε∞, and HISS is a double range-separated hybrid. An even number of electrons was relaxed without spin, and then tested for a lower magnetic state in r²SCAN, but in the hybrids only at saddles with a narrow gap. \"HSE06, relaxed\" is no single point, but has each structure converged again in HSE06. At each charge DFT relaxed starting structures about the site, and for a full shell that stayed there a learned potential proposed more. The lowest form at the site was taken, which needn't be the lowest in the cell. Where hops were searched, it then settled, step by step, into any lower minimum that it reaches with its electrons kept, either over less than 0.2 eV or, if that minimum is no hop away, by a way no higher than its lowest hop. Values are for the settled form unless they say otherwise. At charge 0 only forms with both H on metals were searched, and others may lie lower. At +2, which was searched less widely, the pair is H₂, or one H on metal with a hydroxyl near it. A hop moves an O or H by over 1.5 Å to another site, or changes what an H is bonded to. It keeps any trapped electrons at every minimum and saddle on its way, and in r²SCAN has a barrier back of at least 0.15 eV. Its barrier is r²SCAN's highest saddle over the start, with no zero-point energy or correction for images. Where it has several, those within 0.1 eV of that one were tested too, and some lower ones, as where its prefactor is large. Its rate adds the waiting time over any of them that lengthens the wait by a quarter or more in some method. An untested one may still be the slowest. A rate is along that one way, and counts no time in any minimum but the start. A hop's end may fall further. A single hop may be undone, so these aren't the activation energies of diffusion. Climbing-image nudged elastic bands (NEBs) ran towards the likeliest neighbouring minima. A saddle was sought at each hump, and any that converged was relaxed down both sides, until saddles, or NEBs with no hump, joined the two ends, or a few rounds had run. The lowest hops found are given, with each sort of end in turn. Rates are from harmonic transition-state theory with quantum modes and no thermal expansion, times Skodje and Truhlar's tunnelling factor for a parabolic barrier. A prefactor is one saddle's rate divided by exp(−barrier/kT), so it includes the zero-point energy, which the barrier leaves out. Every method's rate has r²SCAN's prefactor, in which any other mode within 15 cm⁻¹ of zero counts as 15. The modes are the whole cell's, at the lower cutoff. Structures and charges are r²SCAN's. In, Ga and Zn count as bonded to O within 2.65, 2.35 and 2.5 Å, and to H within 2.45, 2.2 and 2.25. A bond to O is broken or made if it passes that by 0.15 Å on both sides. Coordinates are in Å from the O, the vacant site, the H or the middle of two H.", "film's_making": "The film is modelled by 8 cubic, periodic and stoichiometric cells of 168 atoms, with no surface and no hydrogen of their own. A learned potential cooled each from a melt, at 10 K/ps from 1,900 to 700 K, at no pressure. r²SCAN relaxed the cells to zero pressure, though a cube keeps a shear stress of about 1 GPa, and aged them: it put a vacancy (neutral, and +2) or a proton at each O, or a hydride beside each metal atom, relaxed, undid that and relaxed again, and kept any form that was over 0.04 eV lower with no O–O or metal–metal bond. A wider search can still find lower ones. A sputtered or ALD film isn't made so, and its structure may differ.", "known_errors": "At 34 sites r²SCAN's search was repeated with twice the effort and another seed. Of their 50 lowest barriers, 37 stayed within 0.05 eV. The rest moved by a median of 24%, and three several-fold, mostly as the defect began in another form. At the full cutoff and with opposite finite differences, 12 hops' r²SCAN prefactors moved by 0.08 of a decade (root mean square; 20%), but the harmonic approximation itself wasn't tested. Converged again in cells eight times as large, in r²SCAN at the lower cutoff, 61 barriers moved by 0.10 eV (root mean square; 12% of their mean), and most where the defect rearranges the film widely. Nine more had saddles whose filled level lay over r²SCAN's conduction edge or within 0.3 eV of it, and at least four of those ionised. Even with their electrons kept at the defect, the nine fell by 25% on average (17% in HSE06 at those structures), and two by over 75%. At the same structures, 31 r²SCAN barriers differed in VASP by 0.05 eV (root mean square; 6%). Against the RPA at the same structures, 36 barriers of defects with H were on average 12% lower in r²SCAN, and 7 to 8% in HSE06 and DD-PBE0, while HISS's scattered by 12%. For 24 of bare vacancies, the root mean square difference was 5% in HSE06 and DD-PBE0, 10% in r²SCAN and 14% in HISS.", "lab_check": "We found no measured barrier or rate that is known to be this defect's, so these values are unchecked. Models of films' anneals and transistors' drift that were built on like calculations have missed their tests against measurements.", "cell": {"atoms": "In24 Ga24 Zn24 O96", "side_Å": 12.85, "film's_density_g/cm³": 5.84}, "site": "cell 7, site 117 (InGaZn), an O that was chosen at random, apart from its cell's others", "charges": [{"charge": "0", "start": {"vacant_O_site_in_the_perfect_film": {"its_metals_(and_how_many_O_each_has)": "Ga at 1.82 Å (4 O), Zn at 2.01 Å (4 O), In at 2.11 Å (5 O)", "Bader_charge_e": -1.3, "electron's_potential_energy_over_the_mean_at_O_eV": -0.24}, "hydrogen_is": "two H on metals", "hydrogen": [{"nearest_O_Å": 2.556, "its_metals": "Ga at 1.60 Å (3 O), In at 2.19 Å (4 O)", "other_H_Å": 2.408, "Bader_charge_e": -0.46}, {"nearest_O_Å": 2.549, "its_metals": "Zn at 1.63 Å (3 O), Ga at 1.84 Å (5 O)", "other_H_Å": 2.408, "Bader_charge_e": -0.47}]}, "search": "61 relaxations at neighbouring places, 26 NEBs and 28 saddles", "ionising": "It can give electrons to the conduction band, as it becomes one H on metal and a hydroxyl. In r²SCAN the lowest such way found has its top 1.22 eV over the start. That is only an upper bound, and has no rate, since the band lies well over its true edge at this k-point.", "hops": [{"hop": "H moves among the metals", "saddles_on_the_way": 1, "H_moves_Å": [0.34, 2.97], "film's_change": {"furthest_move": "O by 0.82 Å", "move_over_0.5_Å": "2 O", "bonds_broken": "1 In–O and 1 Zn–O", "bonds_made": "1 Zn–O"}, "saddle": {"its_unstable_mode_moves_most": "H", "hydrogen": [{"nearest_O_Å": 2.616, "its_metals": "Ga at 1.59 Å (3 O), In at 2.31 Å (4 O)", "other_H_Å": 3.162, "Bader_charge_e": -0.45}, {"nearest_O_Å": 2.253, "its_metals": "Zn at 1.91 Å (4 O), In at 1.94 Å (5 O), In at 1.98 Å (5 O)", "other_H_Å": 3.162, "Bader_charge_e": -0.46}], "atoms_within_3.5_Å_of_the_moving_H_xyz": "H 0.00 0.00 0.00; Zn 1.70 -0.43 -0.77; In -1.06 1.30 -0.97; In -1.04 -1.14 1.23; O 1.05 -1.87 0.69; O 0.74 0.69 -2.10; O -2.06 0.85 0.90; O 0.31 -0.61 2.89; O -1.93 0.05 -2.48; H 2.23 2.13 0.70; O -0.55 3.14 0.12; O -0.78 -2.59 -1.87; Ga 2.09 -1.28 2.24; In -0.03 -1.09 -3.18; O 1.80 -1.99 -2.06; Zn -2.51 -1.64 -1.63", "imaginary_wavenumber_cm⁻¹": 186}, "end": {"hydrogen_is": "two H on metals", "hydrogen": [{"nearest_O_Å": 2.624, "its_metals": "Ga at 1.58 Å (3 O), In at 2.39 Å (4 O)", "other_H_Å": 4.365, "Bader_charge_e": -0.44}, {"nearest_O_Å": 2.402, "its_metals": "In at 1.80 Å (5 O), In at 2.08 Å (5 O), Zn at 2.09 Å (5 O)", "other_H_Å": 4.365, "Bader_charge_e": -0.44}]}, "end_over_the_start_eV": {"r²SCAN": 0.34, "HSE06": 0.25, "DD-PBE0": 0.23, "HISS": 0.17, "HSE06, relaxed": 0.25}, "barrier_eV": {"r²SCAN": 0.57, "HSE06": 0.52, "DD-PBE0": 0.52, "HISS": 0.48, "HSE06, relaxed": 0.54}, "barrier's_range_across_methods": {"eV": 0.09, "percent_of_their_mean": 17}, "zero-point_change_eV": 0.0, "rates": {"100 °C": {"prefactor_THz": 3.4, "log10_of_the_rate_per_second": {"r²SCAN": 4.9, "HSE06": 5.5, "DD-PBE0": 5.6, "HISS": 6.1, "HSE06, relaxed": 5.3}, "range_in_decades": 1.2, "H's_rate_over_D's": 1.4}, "250 °C": {"prefactor_THz": 3.6, "log10_of_the_rate_per_second": {"r²SCAN": 7.1, "HSE06": 7.5, "DD-PBE0": 7.6, "HISS": 7.9, "HSE06, relaxed": 7.4}, "range_in_decades": 0.8, "H's_rate_over_D's": 1.3}, "400 °C": {"prefactor_THz": 3.7, "log10_of_the_rate_per_second": {"r²SCAN": 8.3, "HSE06": 8.7, "DD-PBE0": 8.7, "HISS": 9.0, "HSE06, relaxed": 8.5}, "range_in_decades": 0.7, "H's_rate_over_D's": 1.3}}}, {"hop": "from two H on metals to H₂", "saddles_on_the_way": 1, "H_moves_Å": [1.96, 1.53], "film's_change": {"furthest_move": "O by 0.70 Å", "move_over_0.5_Å": "1 O and 1 In", "bonds_broken": "1 In–O and 1 Zn–O", "bonds_made": "1 Zn–O"}, "saddle": {"its_unstable_mode_moves_most": "H", "hydrogen": [{"nearest_O_Å": 2.603, "its_metals": "Ga at 1.73 Å (3 O)", "other_H_Å": 1.043, "Bader_charge_e": -0.13}, {"nearest_O_Å": 2.522, "its_metals": "Zn at 1.69 Å (4 O)", "other_H_Å": 1.043, "Bader_charge_e": -0.32}], "atoms_within_3.5_Å_of_the_moving_H_xyz": "H 0.00 0.00 0.00; H -0.25 -1.01 -0.12; Ga 0.39 0.77 1.50; Zn -0.04 -1.90 -1.54; In -0.48 2.30 -0.94; O 0.78 -0.95 2.29; Zn 2.36 0.57 -1.44; O 0.69 1.45 -2.42; O -1.22 1.29 2.31; O 1.88 -1.34 -1.84; Ga 0.08 -2.62 1.43; O -2.49 1.61 -0.58; O -1.24 -0.88 -2.72; O 1.64 1.83 2.30; O -1.66 -2.10 2.20", "imaginary_wavenumber_cm⁻¹": 611}, "end": {"hydrogen_is": "H₂", "hydrogen": [{"nearest_O_Å": 2.689, "other_H_Å": 0.754, "Bader_charge_e": -0.12}, {"nearest_O_Å": 2.094, "other_H_Å": 0.754, "Bader_charge_e": 0.05}], "trapped_electrons": {"of_the_highest_filled_level": "Ga with 3 O has 18% (and gains 0.65 e), In with 3 O has 14% (and gains 0.51 e)", "closest_of_those_metals": "Ga–In at 2.63 Å, against 3.28 in the perfect film"}}, "end_over_the_start_eV": {"r²SCAN": 0.4, "HSE06": 0.36, "DD-PBE0": 0.39, "HISS": 0.47, "HSE06, relaxed": 0.36}, "barrier_eV": {"r²SCAN": 1.05, "HSE06": 1.12, "DD-PBE0": 1.17, "HISS": 1.3, "HSE06, relaxed": 1.13}, "barrier's_range_across_methods": {"eV": 0.26, "percent_of_their_mean": 22}, "zero-point_change_eV": -0.08, "rates": {"100 °C": {"prefactor_THz": 140.0, "log10_of_the_rate_per_second": {"r²SCAN": 0.0, "HSE06": -1.0, "DD-PBE0": -1.6, "HISS": -3.4, "HSE06, relaxed": -1.1}, "range_in_decades": 3.4, "H's_rate_over_D's": 2.2}, "250 °C": {"prefactor_THz": 78.0, "log10_of_the_rate_per_second": {"r²SCAN": 3.8, "HSE06": 3.1, "DD-PBE0": 2.6, "HISS": 1.4, "HSE06, relaxed": 3.0}, "range_in_decades": 2.5, "H's_rate_over_D's": 1.7}, "400 °C": {"prefactor_THz": 60.0, "log10_of_the_rate_per_second": {"r²SCAN": 6.0, "HSE06": 5.4, "DD-PBE0": 5.0, "HISS": 4.0, "HSE06, relaxed": 5.3}, "range_in_decades": 1.9, "H's_rate_over_D's": 1.5}}}, {"hop": "from two H on metals to one H on metal and a hydroxyl", "saddles_on_the_way": 2, "H_moves_Å": [2.81, 0.06], "film's_change": {"furthest_move": "Zn by 0.92 Å", "move_over_0.5_Å": "4 Zn, 8 O and 1 In", "bonds_broken": "1 In–O and 6 Zn–O", "bonds_made": "1 Ga–O and 5 Zn–O"}, "saddle": {"its_unstable_mode_moves_most": "H", "hydrogen": [{"nearest_O_Å": 1.51, "its_metals": "In at 1.84 Å (4 O)", "other_H_Å": 2.723, "Bader_charge_e": -0.06}, {"nearest_O_Å": 2.534, "its_metals": "Ga at 1.64 Å (3 O), Zn at 2.01 Å (4 O)", "other_H_Å": 2.723, "Bader_charge_e": -0.45}], "atoms_within_3.5_Å_of_the_moving_H_xyz": "H 0.00 0.00 0.00; O 1.51 -0.01 0.02; In -1.59 0.61 -0.70; Zn 1.38 -1.54 -1.06; Ga -1.15 -1.35 1.63; Ga 1.64 0.39 1.77; O 0.14 -0.36 2.52; H -1.46 -2.28 0.31; O -0.14 2.77 -0.93; O -1.45 0.37 -2.79; O 1.42 2.20 1.93; O -2.36 2.15 0.64; O 1.21 -0.92 -2.89; Zn 1.67 2.86 0.05", "imaginary_wavenumber_cm⁻¹": 843}, "end": {"hydrogen_is": "one H on metal and a hydroxyl", "hydrogen": [{"nearest_O_Å": 0.986, "next_O_Å": 1.87, "between_those_O_Å": 2.83, "nearest_O's_metals": "Ga at 1.88 Å (4 O), Zn at 1.96 Å (4 O)", "other_H_Å": 5.057, "Bader_charge_e": 0.61}, {"nearest_O_Å": 2.536, "its_metals": "Zn at 1.61 Å (3 O), Ga at 1.89 Å (5 O)", "other_H_Å": 5.057, "Bader_charge_e": -0.48}], "trapped_electrons": {"of_the_highest_filled_level": "Ga with 3 O has 16% (and gains 0.57 e), In with 3 O has 16% (and gains 0.61 e)", "closest_of_those_metals": "Ga–In at 2.62 Å, against 3.28 in the perfect film"}}, "end_over_the_start_eV": {"r²SCAN": -0.19, "HSE06": -0.26, "DD-PBE0": -0.23, "HISS": -0.08, "HSE06, relaxed": -0.25}, "barrier_eV": {"r²SCAN": 1.08, "HSE06": 1.21, "DD-PBE0": 1.27, "HISS": 1.57, "HSE06, relaxed": 1.21}, "barrier's_range_across_methods": {"eV": 0.49, "percent_of_their_mean": 39}, "zero-point_change_eV": -0.14, "rates": {"100 °C": {"prefactor_THz": 5000.0, "log10_of_the_rate_per_second": {"r²SCAN": 1.2, "HSE06": -0.6, "DD-PBE0": -1.4, "HISS": -5.5, "HSE06, relaxed": -0.7}, "range_in_decades": 6.6, "H's_rate_over_D's": 2.8}, "250 °C": {"prefactor_THz": 1800.0, "log10_of_the_rate_per_second": {"r²SCAN": 4.9, "HSE06": 3.6, "DD-PBE0": 3.0, "HISS": 0.2, "HSE06, relaxed": 3.6}, "range_in_decades": 4.7, "H's_rate_over_D's": 2.0}, "400 °C": {"prefactor_THz": 1200.0, "log10_of_the_rate_per_second": {"r²SCAN": 7.0, "HSE06": 6.0, "DD-PBE0": 5.6, "HISS": 3.3, "HSE06, relaxed": 6.0}, "range_in_decades": 3.7, "H's_rate_over_D's": 1.7}}, "notes": ["Its prefactor is unusually large, as the modes are much softer at the saddle. The harmonic rate may be too high, or another of its saddles may limit it."]}]}], "note_on_the_runs": "A run of rough relaxations has up to four, with the time of all and the steps of the longest.", "run_times": ["rough r²SCAN relaxations of a search, in our DFT code, 16 runs (169 atoms): 304 to 669 s each on 8 vCPUs (AMD EPYC).", "rough r²SCAN bands, with their saddles and descents, in our DFT code, 26 runs (169 atoms): 165 to 2,674 s each on 8 vCPUs (AMD EPYC).", "r²SCAN saddle search and single point, in our DFT code, 4 runs (169 atoms): 220 to 331 s each on 8 vCPUs (AMD EPYC).", "single points in HSE06, DD-PBE0, HISS, with the search for lower states, in our DFT code, 6 runs (169 atoms): 39 to 105 s each on one H200.", "HSE06 saddle search and single point, in our DFT code, 3 runs (169 atoms): 30 to 37 s each on one H200.", "r²SCAN relaxation and single point, in our DFT code, 3 runs (169 atoms): 189 to 289 s each on 8 vCPUs (AMD EPYC).", "HSE06 relaxation and single point, in our DFT code, 3 runs (169 atoms): 22 to 28 s each on one H200.", "the whole cell's rough r²SCAN force constants, by finite differences, in our DFT code, 4 runs (169 atoms): 159 to 210 s each on one H200."]}